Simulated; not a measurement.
{"material": "I4/mcm Ir₃Si(001) on Pa-3 SrN₂O₆(100)", "family": "metals on semiconductors and insulators", "design": {"substrate": "SrN2O6", "film": "Ir3Si", "fit": 1}, "method": "One abrupt interface between two stoichiometric slabs in vacuum, at 0 K, with the film strained to the substrate. Indices are on the axes of each space group's standard setting. Each crystal was relaxed beforehand in r²SCAN+rVV10 in VASP. The learned potential PET-MAD ranked its faces and endings, and with D3 chose the arrangement, and but for magnetic metals and some other magnets set the film's thinning and inner displacements and each slab's far face, which DFT holds as they are. r²SCAN+rVV10 in our DFT code (PAW, 480 eV, dipole correction) relaxed up to 6 Å on each side of the interface, and the same atoms of each slab alone, for up to three pairs of endings. The values are those of the pair with the highest work of separation less the cost of its two cuts, which is the potential's less what the bare slabs gain in DFT. Band edges are those of the unstrained bulk crystals in HSE06, plus any spin–orbit shift from r²SCAN in VASP, lined up by the atoms' potentials in each slab's middle, and followed to the interface along any field there.", "check_against_measurements": {"summary": "The barriers were compared with published measurements on 249 pairs, whatever face was measured and with a pair's two barriers related by its measured gap, and were 0.45 eV off for electrons and 0.53 for holes (root mean square), with the largest misses on wide gaps. Their differences between two substrates under one metal beat predicting none, though for electrons only narrowly without the gaps of over 5 eV, but those between two metals on one substrate didn't: they were 0.44 eV off against 0.38, though 70% of those measured at 0.2 eV or more had the right sign. The works were compared with those of 62 pairs, mostly from liquid drops on ceramics or glass and then raised by 28% (the median by which the solid metals' calculated surface energies exceed their liquids' measured surface tensions), and were 0.76 J/m² too high on average, most of all on nitrides, SiC and diamond, and their differences were worse than predicting none (1.04 against 0.54 J/m²). The dipole is unchecked. Where two metals' barriers were calculated to differ by 0.65 eV or more, the measured difference was typically a third of that, so a ranking of metals is the calculation's, and may not hold in real contacts. The 25 electron barriers that were calculated at 0.6 eV or less, with 1.5 eV or more for holes, were 0.5 eV too low on average. About a fifth of the library was added after this comparison: most of its magnets, ordered alloys and semimetals, every crystal of over 24 atoms, and those with Pr, Nd or a noble gas. Eleven electron barriers with those metals, seven of them Cr's, were then 0.77 eV off, or 0.43 without Cr on BN, which was 2.2 eV too low. Three more were stopped unfinished.", "properties": {"electron barrier": {"bar": "missed, with an error in a change of substrate of 0.63 eV, against a bar of 0.40 and 1.31 for predicting no change", "least_change_taken_as_resolved": "0.65 eV"}, "hole barrier": {"bar": "missed, with an error in a change of substrate of 0.80 eV, against a bar of 0.40 and 1.71 for predicting no change", "least_change_taken_as_resolved": "0.8 eV"}}, "failed": {"a barrier's change between two metals on one substrate": "an error of 0.44 eV, against a bar of 0.40 and 0.38 for predicting no change", "work of separation": "an error in a change of 1.04 J/m², against a bar of 0.45 and 0.54 for predicting no change"}}, "known_limit": "Against measurements of liquid metals on crystals with a gap, this method's works of separation did worse than predicting no change. They are those of ideal, clean faces, and can be many times the measured ones, above all on diamond, SiC and nitrides.", "warnings": ["Only those faces of SrN₂O₆ that have small cells were tried, so it may have one of lower energy.", "Nothing tests how far the two crystals would react in time, or whether this interface could be grown. Other faces, endings or oxygen contents can give very different values."], "caution": "Some of these results are doubtful; see the notes after them.", "substrate": {"formula": "SrN2O6", "space_group": "Pa-3", "lattice_lengths_A": [7.684, 7.684, 7.684], "face": "(100)", "cells_in_the_ending": 1, "outer_planes_before_relaxing": "O₄, N₂ at 0.5 Å, Sr₂O₂ at 1.7 Å, O₂ at 1.9 Å", "on_the_relaxed_bare_face": "each element's outermost atom lies at a depth of 0.0 Å for O, 0.6 Å for N and 1.9 Å for Sr", "hse06_gap_eV": 5.78, "r2scan_rvv10_gap_without_spin_orbit_coupling_eV": 4.31, "spin_orbit_coupling_included": true, "bare_ionisation_energy_eV": 9.64, "bare_electron_affinity_eV": 3.86}, "film": {"formula": "Ir3Si", "space_group": "I4/mcm", "lattice_lengths_A": [5.228, 5.228, 7.962], "face": "(001)", "cells_in_the_ending": 1, "outer_planes_before_relaxing": "Ir₂Si₂, Ir₄ at 2.0 Å", "on_the_relaxed_bare_face": "each element's outermost atom lies at a depth of 0.0 Å for Si and 0.2 Å for Ir", "note": "The lattice lengths are the unstrained crystal's, and the bare levels the strained film's.", "bare_work_function_eV": 5.02}, "fit": "2 cells of Ir₃Si(001) on 1 of SrN₂O₆(100), with [1-10] along [010], in 59.0 Å² and 138 atoms; the film is strained by +3.9% and +3.9% in the plane and −3.5% along its normal", "values": {"electron_barrier_eV": 1.42, "hole_barrier_eV": 4.36, "work_of_separation_J_per_m2": 1.09, "shortest_distance_across_A": 1.62, "interface_dipole_eV": -0.25}, "standard_errors": {}, "definitions": {"electron_barrier_eV": "The substrate's conduction edge less the Fermi level.", "hole_barrier_eV": "The Fermi level less the substrate's valence edge.", "work_of_separation_J_per_m2": "The energy to part the interface into two relaxed slabs, with the film still strained.", "shortest_distance_across_A": "The shortest distance between an atom of the substrate and one of the film.", "interface_dipole_eV": "How far joining raises the film's levels against the substrate's, from where a common vacuum level puts them."}, "search": ["the learned potential PET-MAD, with D3's dispersion, relaxed 32 placings of 2 pairs of endings, and has a work of separation of 1.02 J/m² for this one", "SrN₂O₆ ends, before relaxing and in one cell of its face, in O₄, N₂ at 0.5 Å, Sr₂O₂ at 1.7 Å, O₂ at 1.9 Å", "Ir₃Si ends, before relaxing and in one cell of its face, in Ir₂Si₂, Ir₄ at 2.0 Å"], "other_endings": ["in the same DFT with Ir₃Si ending in Ir₄, Ir₂Si₂ at 2.0 Å, which ranks 0.62 J/m² behind: electron barrier 0.88 eV, hole barrier 4.90 eV, dipole +0.49 eV and work of separation 0.59 J/m², with a bare work function of 5.23 eV for Ir₃Si and Ir–O nearest across (its joined cell's furthest atom, of O, moved 0.43 Å)"], "bonding": "shortest distance across 1.62 Å (Si–O, the film's atom first); contacts within 1.17 times their covalent radii and 0.7 Å of both atoms' shortest: Si–O 3.4 per nm² at 1.62–1.82 Å, Ir–O 5.1 per nm² at 2.16–2.30 Å, Si–Sr 1.7 per nm² at 3.53 Å, Ir–Sr 1.7 per nm² at 3.61 Å", "structure": {"cell_A": [[7.684, 0.0, 0.0], [0.0, 7.684, 0.0], [0.0, 0.0, 43.2]], "symbols": "O O O O N N O O Sr Sr O O N N O O O O O O O O N N O O Sr Sr O O N N O O O O O O O O N N O O Sr Sr O O N N O O O O O O O O N N O O Sr Sr O O N N O O O O O O O O N N O O Sr Sr O O N N O O O O Ir Ir Ir Ir Ir Ir Si Si Ir Ir Ir Ir Ir Ir Si Si Ir Ir Ir Ir Ir Ir Si Si Ir Ir Ir Ir Ir Ir Si Si Ir Ir Ir Ir Ir Ir Si Si Ir Ir Ir Ir Ir Ir Si Si", "substrate_atoms": 90, "positions_from_the_learned_potential_A": [[5.63, 3.28, 6.52], [5.9, 7.11, 6.51], [7.39, 2.01, 6.75], [4.14, 5.86, 6.76], [5.25, 6.26, 7.13], [6.28, 2.42, 7.13], [5.74, 5.78, 8.21], [5.78, 1.94, 8.21], [7.62, 0.01, 8.45], [3.91, 3.85, 8.45], [2.25, 1.55, 8.43], [1.59, 5.4, 8.43], [2.69, 1.15, 9.53], [1.15, 4.99, 9.53], [0.22, 5.59, 10.1], [3.62, 1.75, 10.09], [1.66, 3.98, 10.08], [2.17, 0.14, 10.08], [5.99, 0.17, 10.56], [5.53, 4.0, 10.57], [4.03, 5.57, 10.61], [7.5, 1.72, 10.61], [5.05, 5.03, 11.1], [6.48, 1.19, 11.1], [5.59, 5.52, 12.12], [5.94, 1.68, 12.12], [0.0, 3.84, 12.28], [3.84, 0.0, 12.28], [2.1, 2.17, 12.45], [1.74, 6.01, 12.45], [2.65, 2.65, 13.48], [1.2, 6.49, 13.48], [3.67, 2.1, 13.96], [0.17, 5.94, 13.96], [1.68, 7.52, 14.03], [2.17, 3.67, 14.03], [6.01, 3.67, 14.38], [5.52, 7.52, 14.38], [7.52, 2.1, 14.45], [4.01, 5.94, 14.45], [5.04, 6.49, 14.93], [6.49, 2.65, 14.93], [5.59, 6.01, 15.96], [5.94, 2.17, 15.96], [0.0, 0.0, 16.13], [3.84, 3.84, 16.13], [2.1, 1.68, 16.29], [1.74, 5.52, 16.29], [2.65, 1.2, 17.32], [1.2, 5.04, 17.32], [0.17, 5.59, 17.8], [3.67, 1.74, 17.8], [1.68, 4.01, 17.87], [2.17, 0.17, 17.87], [6.01, 0.17, 18.22], [5.52, 4.01, 18.22], [4.01, 5.59, 18.29], [7.52, 1.74, 18.29], [5.04, 5.04, 18.77], [6.49, 1.2, 18.77], [5.59, 5.52, 19.8], [5.94, 1.68, 19.8], [0.0, 3.84, 19.97], [3.84, 0.0, 19.97], [2.14, 2.15, 20.21], [1.68, 6.02, 20.25], [2.67, 2.62, 21.24], [1.16, 6.47, 21.29], [3.7, 2.08, 21.72], [0.15, 5.9, 21.79], [1.62, 7.49, 21.84], [2.19, 3.63, 21.8], [6.12, 3.7, 22.19], [5.38, 7.53, 22.24], [7.54, 2.06, 22.17], [3.96, 5.89, 22.2], [4.87, 6.51, 22.77], [6.65, 2.7, 22.74], [5.32, 6.09, 23.87], [6.26, 2.35, 23.89], [7.55, 7.66, 23.83], [3.99, 3.74, 23.79], [1.9, 1.36, 24.48], [1.7, 4.88, 24.12], [2.98, 0.8, 24.24], [0.85, 4.63, 24.97], [7.53, 5.37, 25.14], [3.96, 1.19, 24.97], [0.96, 3.59, 25.74], [2.08, 6.76, 26.16], [1.4, 4.95, 36.67], [5.24, 5.99, 36.68], [0.0, 7.39, 36.67], [6.65, 3.55, 36.69], [7.16, 5.47, 34.85], [7.16, 1.63, 34.84], [5.25, 7.39, 34.83], [1.42, 7.39, 34.83], [5.24, 4.99, 32.95], [1.4, 5.95, 32.95], [7.64, 3.55, 32.95], [6.69, 7.39, 32.95], [7.27, 1.71, 30.97], [7.22, 5.39, 31.01], [1.55, 7.38, 31.03], [5.25, 7.38, 31.1], [1.42, 4.94, 29.0], [5.26, 5.94, 29.26], [7.67, 7.31, 29.21], [6.81, 3.53, 28.96], [6.74, 5.67, 27.12], [6.96, 1.31, 27.21], [5.17, 7.42, 27.31], [1.29, 7.66, 27.25], [5.25, 1.11, 36.67], [1.4, 2.15, 36.68], [3.85, 3.55, 36.67], [2.81, 7.39, 36.69], [3.32, 1.63, 34.85], [3.32, 5.48, 34.84], [1.41, 3.55, 34.83], [5.27, 3.54, 34.83], [1.4, 1.15, 32.95], [5.24, 2.11, 32.95], [3.8, 7.4, 32.95], [2.85, 3.55, 32.95], [3.25, 5.47, 31.02], [3.25, 1.66, 31.0], [5.51, 3.54, 31.02], [1.44, 3.48, 30.95], [5.26, 1.19, 29.28], [1.49, 2.06, 28.81], [3.93, 3.58, 29.19], [2.92, 7.43, 29.08], [3.94, 1.88, 27.01], [3.49, 5.52, 27.24], [2.18, 3.54, 27.12], [5.28, 3.79, 27.17]], "relaxed_positions_A": [[5.63, 3.28, 6.52], [5.9, 7.11, 6.51], [7.39, 2.01, 6.75], [4.14, 5.86, 6.76], [5.25, 6.26, 7.13], [6.28, 2.42, 7.13], [5.74, 5.78, 8.21], [5.78, 1.94, 8.21], [7.62, 0.01, 8.45], [3.91, 3.85, 8.45], [2.25, 1.55, 8.43], [1.59, 5.4, 8.43], [2.69, 1.15, 9.53], [1.15, 4.99, 9.53], [0.22, 5.59, 10.1], [3.62, 1.75, 10.09], [1.66, 3.98, 10.08], [2.17, 0.14, 10.08], [5.99, 0.17, 10.56], [5.53, 4.0, 10.57], [4.03, 5.57, 10.61], [7.5, 1.72, 10.61], [5.05, 5.03, 11.1], [6.48, 1.19, 11.1], [5.59, 5.52, 12.12], [5.94, 1.68, 12.12], [0.0, 3.84, 12.28], [3.84, 0.0, 12.28], [2.1, 2.17, 12.45], [1.74, 6.01, 12.45], [2.65, 2.65, 13.48], [1.2, 6.49, 13.48], [3.67, 2.1, 13.96], [0.17, 5.94, 13.96], [1.68, 7.52, 14.03], [2.17, 3.67, 14.03], [6.01, 3.67, 14.38], [5.52, 7.52, 14.38], [7.52, 2.1, 14.45], [4.01, 5.94, 14.45], [5.04, 6.49, 14.93], [6.49, 2.65, 14.93], [5.59, 6.01, 15.96], [5.94, 2.17, 15.96], [0.0, 0.0, 16.13], [3.84, 3.84, 16.13], [2.1, 1.68, 16.29], [1.74, 5.52, 16.29], [2.65, 1.2, 17.32], [1.2, 5.04, 17.32], [0.17, 5.59, 17.8], [3.67, 1.74, 17.8], [1.68, 4.01, 17.87], [2.17, 0.17, 17.87], [6.01, 0.17, 18.22], [5.52, 4.01, 18.22], [4.01, 5.59, 18.29], [7.52, 1.74, 18.29], [5.04, 5.04, 18.77], [6.49, 1.2, 18.77], [5.59, 5.52, 19.8], [5.94, 1.68, 19.8], [0.0, 3.84, 19.97], [3.84, 0.0, 19.97], [2.12, 2.14, 20.14], [1.67, 6.04, 20.16], [2.68, 2.66, 21.13], [1.17, 6.49, 21.21], [3.72, 2.13, 21.6], [0.18, 5.91, 21.73], [1.65, 7.5, 21.76], [2.22, 3.69, 21.65], [6.13, 3.69, 22.14], [5.45, 7.56, 22.13], [7.58, 2.07, 22.11], [3.98, 5.95, 22.11], [4.93, 6.56, 22.67], [6.67, 2.69, 22.69], [5.37, 6.14, 23.77], [6.27, 2.31, 23.82], [7.73, 7.64, 23.9], [3.98, 3.8, 23.75], [2.04, 1.62, 24.16], [1.63, 4.72, 24.06], [3.03, 0.88, 24.02], [0.75, 4.51, 24.89], [7.43, 5.27, 24.99], [4.0, 1.11, 24.81], [0.82, 3.52, 25.73], [1.95, 6.8, 25.84], [1.28, 4.97, 36.56], [5.12, 6.01, 36.56], [-0.12, 7.41, 36.55], [6.52, 3.56, 36.57], [7.04, 5.48, 34.73], [7.04, 1.65, 34.73], [5.12, 7.4, 34.71], [1.3, 7.4, 34.72], [5.12, 5.01, 32.84], [1.27, 5.96, 32.84], [7.52, 3.57, 32.84], [6.56, 7.41, 32.84], [7.08, 1.7, 30.92], [7.1, 5.42, 30.92], [1.5, 7.4, 30.94], [5.13, 7.47, 31.0], [1.29, 4.96, 28.83], [5.14, 6.03, 29.17], [7.58, 7.37, 29.17], [6.66, 3.57, 28.82], [6.72, 5.86, 27.04], [6.96, 1.3, 27.17], [5.02, 7.48, 27.17], [1.1, 7.38, 27.1], [5.12, 1.13, 36.56], [1.27, 2.16, 36.56], [3.72, 3.57, 36.55], [2.68, 7.41, 36.57], [3.19, 1.64, 34.73], [3.19, 5.49, 34.73], [1.28, 3.56, 34.71], [5.14, 3.56, 34.72], [1.27, 1.16, 32.84], [5.11, 2.12, 32.84], [3.67, 7.41, 32.84], [2.72, 3.56, 32.84], [3.15, 5.49, 30.91], [3.16, 1.67, 30.89], [5.4, 3.57, 30.91], [1.31, 3.59, 30.85], [5.12, 1.2, 29.12], [1.34, 2.16, 28.85], [3.83, 3.59, 29.08], [2.73, 7.46, 28.9], [3.95, 1.99, 26.78], [3.41, 5.54, 27.09], [2.08, 3.48, 27.04], [5.2, 3.92, 27.05]], "largest_force_eV_per_A": 0.031}, "notes_on_the_results": {"warnings": ["The crystals have begun to react or mix, and the values include that. These atoms have lost at least half of their shortest bonds to their own crystal, and are bonded to the other: 1 O of SrN₂O₆ (from N to Si)."]}, "run_times": ["structure search with the learned potential PET-MAD and D3 (138 atoms): 678 s on 16 vCPUs (AMD EPYC).", "r²SCAN+rVV10 potentials and edges of a bulk crystal in our DFT code (36 atoms): 6 s on 16 vCPUs (AMD EPYC).", "HSE06 band edges of a bulk crystal in our DFT code (36 atoms): 16 s on 60 vCPUs (AMD EPYC).", "r²SCAN+rVV10 relaxation of a slab in our DFT code, 6 runs (48 to 138 atoms): 36 to 850 s each on 16 vCPUs (AMD EPYC, Intel Xeon).", "r²SCAN+rVV10 single point of a slab in our DFT code, 5 runs (48 to 138 atoms): 29 to 180 s each on 16 vCPUs (AMD EPYC, Intel Xeon)."]}